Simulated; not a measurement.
{"material": "amorphous Si₅₅Y₃₈Al₇ oxide", "family": "silicate, aluminate and oxynitride glasses", "design": {"Al": 7, "Mg": 0, "Sr": 0, "La": 0, "Y": 38, "Sc": 0, "Ta": 0, "Ti": 0, "nitrogen": 0}, "nominal_atomic_percent": {"Si": 19.82, "Y": 13.69, "Al": 2.52, "O": 63.96}, "method": "One small cell of this glass, which a learned potential quenched from the melt. r²SCAN in the DFT code relaxed the atoms without spin, in a cell whose volume the potential had set, and HSE06 was run on the result. A gap lies between a cell's highest filled and lowest empty levels at Γ, so tail and defect states count. The formation energy is from the elements' crystals and O₂ and N₂ molecules, with no correction. The quench is many orders of magnitude faster than any real melt's, and the glass has no hydrogen or pores, so a deposited film may be denser or lighter. This composition may crystallise or unmix when it is really melted.", "check_against_measurements": "None of these values has been checked against measurements.", "atoms_in_the_cell": {"Al": 2, "O": 50, "Si": 16, "Y": 10}, "shows_crystalline_order": false, "formation_energy_ev_per_atom": -3.243, "r2scan_gap_ev": 4.312, "hse06_gap_ev": 5.33, "relaxation": {"converged": true, "steps": 6, "energy_change_ev": -0.095, "largest_force_left_ev_per_angstrom": 0.051}, "structure_from_the_learned_potential": {"cubic_cell_side_angstrom": 10.221, "positions_angstrom": {"Al": [[7.454, 0.827, 5.999], [0.573, 4.545, 0.402]], "O": [[0.294, 5.959, 6.89], [1.415, 3.035, 0.762], [9.201, 1.269, 5.848], [0.772, 2.569, 3.396], [0.124, 9.227, 6.826], [7.522, 8.744, 9.688], [0.06, 4.392, 8.99], [7.366, 9.568, 6.912], [3.109, 0.102, 9.476], [1.246, 7.33, 3.38], [9.483, 5.392, 4.166], [4.087, 7.49, 0.465], [1.757, 8.317, 0.667], [9.882, 9.871, 10.004], [4.608, 0.063, 7.261], [2.212, 7.704, 5.754], [1.743, 0.578, 1.921], [8.838, 7.368, 2.618], [3.209, 2.805, 2.404], [8.725, 6.484, 8.775], [7.281, 5.1, 2.759], [8.138, 2.768, 3.448], [5.528, 3.358, 3.481], [5.817, 7.513, 2.449], [8.251, 9.913, 1.716], [5.489, 7.971, 5.458], [2.265, 7.316, 8.627], [8.493, 4.344, 7.006], [1.595, 0.889, 5.759], [9.563, 5.039, 1.471], [3.044, 2.048, 7.643], [6.558, 0.221, 4.619], [3.531, 4.824, 8.569], [10.002, 9.548, 4.277], [4.748, 5.198, 1.539], [1.683, 3.612, 6.009], [3.482, 5.978, 4.44], [4.997, 1.839, 9.504], [6.521, 6.462, 0.054], [3.726, 2.086, 4.997], [6.723, 3.626, 8.761], [6.827, 2.318, 6.547], [5.999, 4.803, 6.236], [7.88, 7.512, 5.311], [6.566, 2.977, 1.107], [3.444, 8.634, 3.519], [6.513, 7.279, 7.759], [7.605, 1.169, 9.719], [4.631, 0.77, 2.928], [2.008, 5.617, 0.518]], "Si": [[7.336, 7.245, 9.142], [4.326, 2.258, 3.455], [8.298, 10.024, 0.088], [4.016, 0.963, 8.426], [2.484, 2.239, 6.115], [5.352, 6.62, 1.165], [1.651, 2.193, 2.147], [2.54, 7.043, 10.196], [6.827, 8.142, 6.417], [2.647, 7.373, 4.202], [0.129, 0.125, 5.659], [6.896, 3.807, 7.106], [8.857, 5.74, 2.709], [9.488, 5.292, 7.942], [6.558, 2.391, 9.797], [6.972, 3.446, 2.636]], "Y": [[5.614, 5.839, 4.384], [2.561, 5.676, 6.937], [10.107, 7.345, 5.211], [0.213, 9.026, 2.111], [3.569, 9.63, 1.479], [7.298, 8.854, 3.363], [1.26, 9.279, 8.705], [3.645, 3.932, 0.18], [9.735, 3.336, 4.874], [4.453, 9.887, 5.125]]}}, "structure_relaxed_by_dft": {"cubic_cell_side_angstrom": 10.221, "positions_angstrom": {"Al": [[7.455, 0.812, 6.022], [0.564, 4.536, 0.417]], "O": [[0.277, 5.957, 6.891], [1.417, 3.018, 0.75], [9.202, 1.264, 5.829], [0.765, 2.56, 3.377], [0.132, 9.24, 6.83], [7.533, 8.746, 9.706], [0.074, 4.389, 8.995], [7.378, 9.55, 6.933], [3.116, 0.148, 9.481], [1.228, 7.288, 3.355], [9.467, 5.378, 4.163], [4.072, 7.475, 0.443], [1.768, 8.322, 0.675], [9.895, 9.87, 10.01], [4.605, 0.069, 7.259], [2.16, 7.669, 5.724], [1.76, 0.576, 1.945], [8.83, 7.366, 2.61], [3.215, 2.801, 2.401], [8.746, 6.482, 8.813], [7.259, 5.115, 2.76], [8.137, 2.77, 3.432], [5.541, 3.331, 3.49], [5.789, 7.538, 2.418], [8.271, 9.95, 1.712], [5.453, 7.965, 5.499], [2.202, 7.305, 8.638], [8.489, 4.357, 7.013], [1.601, 0.896, 5.765], [9.544, 5.023, 1.476], [3.063, 2.079, 7.632], [6.556, 0.204, 4.64], [3.574, 4.903, 8.591], [10.026, 9.534, 4.279], [4.742, 5.201, 1.52], [1.692, 3.623, 5.992], [3.505, 5.997, 4.419], [5.013, 1.868, 9.483], [6.521, 6.457, 0.047], [3.737, 2.07, 4.994], [6.748, 3.646, 8.784], [6.827, 2.299, 6.593], [5.991, 4.781, 6.253], [7.84, 7.527, 5.271], [6.583, 2.966, 1.109], [3.416, 8.635, 3.531], [6.548, 7.244, 7.744], [7.619, 1.167, 9.71], [4.631, 0.753, 2.926], [2.002, 5.616, 0.542]], "Si": [[7.35, 7.244, 9.139], [4.325, 2.25, 3.45], [8.318, 10.028, 0.087], [4.025, 0.981, 8.413], [2.489, 2.251, 6.104], [5.345, 6.617, 1.144], [1.665, 2.197, 2.145], [2.523, 7.034, 10.197], [6.821, 8.139, 6.416], [2.621, 7.359, 4.185], [0.13, 0.124, 5.658], [6.912, 3.798, 7.128], [8.849, 5.739, 2.709], [9.487, 5.289, 7.959], [6.577, 2.396, 9.798], [6.972, 3.455, 2.637]], "Y": [[5.624, 5.856, 4.424], [2.538, 5.684, 6.952], [10.092, 7.342, 5.199], [0.221, 9.025, 2.113], [3.561, 9.611, 1.497], [7.296, 8.865, 3.334], [1.275, 9.297, 8.691], [3.638, 3.944, 0.149], [9.73, 3.332, 4.863], [4.455, 9.883, 5.126]]}}, "run_times": ["a learned potential's quench at 7 K/ps in LAMMPS, 4 melts to a run, 4 runs (397 to 402 atoms): 2,806 to 2,840 s each on 4 vCPUs (Intel Xeon).", "a learned potential's quench of 6 small cells in LAMMPS (78 atoms): 234 s on 4 vCPUs (AMD EPYC).", "r²SCAN relaxation, 6 runs (78 to 83 atoms): 35 to 62 s each on 16 vCPUs (Intel Xeon).", "r²SCAN single point, 6 runs (78 to 83 atoms): 8 to 22 s each on 16 vCPUs (Intel Xeon).", "HSE06 single point, 6 runs (78 to 83 atoms): 19 to 36 s each on 16 vCPUs (Intel Xeon)."]}